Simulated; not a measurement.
{"series": "Local modes of H_i in 4H-SiC, by charge", "what_changes": "the charge", "about": "These values are gathered from the members' own records, and the series may have further members that aren't given here. A pair of members is compared in the methods that have both. The methods disagree on it if two put it in opposite orders, each by more than any stated margin, and it's otherwise too close to tell if one is within that margin. Signs are counted likewise. A percentage is null where the mean size is within the margin. Agreement between methods doesn't show that they're right.", "quantities": [{"quantity": "the harmonic wavenumber of the highest local vibrational mode of the defect's light atoms and their neighbours, in cm⁻¹", "methods_and_checks": ["Plane-wave PAW DFT in VASP, by finite displacements, in cells of 64 to 224 sites. Each method relaxes the defect itself, on one fixed lattice. A mode counts as local only outside the host's phonon bands, so a defect with none may still vibrate faster than one whose mode lies in a gap between them. Another method's value is for the mode that is highest in r²SCAN, though it may not be that method's own highest. It's r²SCAN's value times their ratio, which may be from a smaller cell or fewer k-points. A small v is a vacancy. For modes of H, r²SCAN passed a check against 43 measured lines, mostly stretches, in Si, Ge, III–V and II–VI compounds and oxides. Taking the anharmonic fundamental where one is given, it was 3.3% off on average and 12% at worst, and its changes between defects in one host were 15% off, with the right sign in all 61 that were over 3%. Ten of those stretches have only a harmonic value, which was 5% too high on average. With the same anharmonic shifts, HSE06 was about 4% off (mostly too high), PBEsol 6% (mostly too low) and RPBE 3%."], "members": [{"member": "-1", "note": "In r²SCAN it lies 56% above the host's phonon bands. The light atom with the largest share is H (94%), which is nearest to Si at 1.79 Å and Si at 1.81 Å.", "r²SCAN": 1494.0, "HSE06": 1500.0, "PBEsol": 1451.0, "RPBE": 1465.0}, {"member": "+1", "note": "In r²SCAN it lies 190% above the host's phonon bands. The light atom with the largest share is H (92%), which is nearest to C at 1.11 Å.", "r²SCAN": 2770.0, "HSE06": 2777.0, "PBEsol": 2597.0, "RPBE": 2668.0}], "agreement": {"margin": 10.0, "all methods": {"on_each_member's_sign": {"agree": 2, "disagree": 0}, "on_each_pair's_order": {"agree": 1, "disagree": 0}}, "HSE06 against r²SCAN": {"on_each_member's_sign": {"agree": 2, "disagree": 0}, "on_each_pair's_order": {"agree": 1, "disagree": 0}, "mean_difference": 6.5, "mean_absolute_difference_as_percent_of_the_mean_size": 0.3, "mean_absolute_difference_in_changes_between_members_as_percent_of_their_mean_size": 0.1}, "PBEsol against r²SCAN": {"on_each_member's_sign": {"agree": 2, "disagree": 0}, "on_each_pair's_order": {"agree": 1, "disagree": 0}, "mean_difference": -108.0, "mean_absolute_difference_as_percent_of_the_mean_size": 5.1, "mean_absolute_difference_in_changes_between_members_as_percent_of_their_mean_size": 10.2}, "RPBE against r²SCAN": {"on_each_member's_sign": {"agree": 2, "disagree": 0}, "on_each_pair's_order": {"agree": 1, "disagree": 0}, "mean_difference": -65.5, "mean_absolute_difference_as_percent_of_the_mean_size": 3.1, "mean_absolute_difference_in_changes_between_members_as_percent_of_their_mean_size": 5.7}}}]}